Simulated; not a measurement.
{"material": "amorphous Si₅₈Y₃₀Sc₁₂ oxynitride with 5% N", "family": "silicate, aluminate and oxynitride glasses", "design": {"Al": 0, "Mg": 0, "Sr": 0, "La": 0, "Y": 30, "Sc": 12, "Ta": 0, "Ti": 0, "nitrogen": 5}, "nominal_atomic_percent": {"Si": 21.12, "Y": 10.92, "Sc": 4.37, "O": 60.41, "N": 3.18}, "method": "One small cell of this glass, which a learned potential quenched from the melt. r²SCAN in the DFT code relaxed the atoms without spin, in a cell whose volume the potential had set, and HSE06 was run on the result. A gap lies between a cell's highest filled and lowest empty levels at Γ, so tail and defect states count. The formation energy is from the elements' crystals and O₂ and N₂ molecules, with no correction. The quench is many orders of magnitude faster than any real melt's, and the glass has no hydrogen or pores, so a deposited film may be denser or lighter. This composition may crystallise, unmix or lose nitrogen when it is really melted.", "check_against_measurements": "None of these values has been checked against measurements.", "atoms_in_the_cell": {"N": 3, "O": 49, "Sc": 4, "Si": 17, "Y": 9}, "shows_crystalline_order": false, "formation_energy_ev_per_atom": -3.144, "r2scan_gap_ev": 3.321, "hse06_gap_ev": 4.213, "relaxation": {"converged": true, "steps": 6, "energy_change_ev": -0.12, "largest_force_left_ev_per_angstrom": 0.043}, "structure_from_the_learned_potential": {"cubic_cell_side_angstrom": 10.326, "positions_angstrom": {"N": [[7.322, 1.192, 6.171], [2.021, 7.711, 4.229], [3.42, 8.169, 8.322]], "O": [[6.949, 1.553, 9.679], [7.33, 8.623, 2.844], [8.022, 9.358, 7.755], [8.544, 6.847, 0.898], [6.757, 8.892, 5.523], [1.366, 3.278, 7.787], [2.92, 0.617, 3.876], [3.287, 7.052, 1.622], [7.123, 5.518, 4.933], [4.266, 5.526, 3.767], [6.242, 0.446, 3.723], [5.655, 6.73, 8.834], [9.33, 0.812, 9.14], [8.853, 3.283, 8.743], [3.73, 2.456, 7.477], [0.329, 6.272, 8.711], [0.901, 5.432, 6.134], [0.676, 9.887, 5.007], [4.821, 8.526, 3.757], [8.875, 3.651, 5.785], [5.408, 10.152, 7.548], [5.563, 2.789, 4.624], [8.852, 0.483, 1.998], [1.952, 4.399, 3.141], [2.87, 1.871, 0.946], [0.988, 4.214, 0.636], [7.633, 9.232, 0.026], [0.228, 2.536, 2.716], [8.011, 2.308, 3.591], [2.984, 10.147, 6.498], [4.304, 4.559, 1.39], [1.996, 9.503, 0.978], [10.071, 8.737, 9.719], [8.696, 5.885, 7.14], [6.931, 4.742, 0.376], [4.159, 6.038, 6.626], [9.698, 7.845, 3.703], [5.906, 6.541, 1.977], [3.155, 5.732, 9.128], [3.138, 3.794, 5.398], [3.33, 0.327, 9.17], [0.046, 7.8, 6.357], [5.714, 2.537, 1.717], [1.512, 1.798, 5.823], [9.638, 4.98, 2.382], [4.952, 3.361, 9.595], [4.454, 10.074, 1.259], [8.771, 2.703, 0.9], [6.541, 4.189, 6.978]], "Sc": [[2.342, 5.729, 4.783], [6.657, 6.932, 0.162], [3.124, 8.801, 2.844], [5.17, 4.745, 5.459]], "Si": [[2.474, 2.936, 6.614], [2.091, 0.342, 5.24], [5.639, 3.784, 0.661], [0.659, 4.08, 2.255], [8.77, 9.533, 9.187], [6.83, 1.753, 4.608], [6.275, 9.112, 3.978], [9.07, 2.013, 2.404], [6.891, 9.958, 6.737], [0.533, 8.222, 4.825], [4.166, 6.635, 8.156], [8.459, 2.086, 9.737], [3.114, 0.314, 0.498], [7.872, 4.808, 6.23], [10.302, 6.329, 7.104], [4.384, 6.017, 2.212], [3.784, 9.718, 7.862]], "Y": [[8.033, 6.342, 3.115], [1.902, 7.542, 9.825], [6.477, 0.446, 1.34], [3.695, 2.708, 3.052], [2.733, 3.6, 9.611], [9.314, 4.997, 10.246], [9.798, 2.244, 6.937], [9.403, 8.791, 1.652], [5.812, 2.313, 7.875]]}}, "structure_relaxed_by_dft": {"cubic_cell_side_angstrom": 10.326, "positions_angstrom": {"N": [[7.312, 1.207, 6.172], [1.951, 7.701, 4.195], [3.442, 8.144, 8.316]], "O": [[6.939, 1.545, 9.702], [7.302, 8.644, 2.799], [8.029, 9.369, 7.744], [8.581, 6.847, 0.904], [6.768, 8.898, 5.501], [1.339, 3.312, 7.758], [2.911, 0.59, 3.887], [3.311, 7.05, 1.616], [7.153, 5.492, 4.936], [4.284, 5.56, 3.774], [6.249, 0.461, 3.715], [5.669, 6.713, 8.879], [9.323, 0.803, 9.147], [8.832, 3.255, 8.724], [3.71, 2.536, 7.515], [0.338, 6.264, 8.702], [0.906, 5.478, 6.094], [0.653, 9.905, 5.039], [4.825, 8.538, 3.755], [8.922, 3.658, 5.81], [5.417, 10.15, 7.548], [5.554, 2.799, 4.63], [8.811, 0.5, 1.993], [1.987, 4.356, 3.089], [2.848, 1.857, 0.944], [0.967, 4.191, 0.616], [7.629, 9.212, 0.014], [0.221, 2.519, 2.704], [8.003, 2.357, 3.592], [2.991, 10.124, 6.498], [4.342, 4.57, 1.398], [1.987, 9.485, 0.978], [10.073, 8.75, 9.718], [8.705, 5.879, 7.141], [6.95, 4.73, 0.394], [4.196, 6.009, 6.662], [9.633, 7.87, 3.741], [5.928, 6.553, 1.977], [3.167, 5.728, 9.143], [3.129, 3.791, 5.382], [3.322, 0.318, 9.166], [0.026, 7.822, 6.381], [5.726, 2.521, 1.718], [1.531, 1.795, 5.839], [9.661, 4.969, 2.403], [4.957, 3.36, 9.611], [4.429, 10.064, 1.249], [8.764, 2.719, 0.888], [6.548, 4.183, 6.969]], "Sc": [[2.329, 5.743, 4.747], [6.674, 6.967, 0.179], [3.12, 8.781, 2.847], [5.178, 4.775, 5.469]], "Si": [[2.458, 2.965, 6.609], [2.088, 0.339, 5.258], [5.655, 3.78, 0.675], [0.664, 4.056, 2.238], [8.769, 9.524, 9.182], [6.823, 1.767, 4.602], [6.273, 9.128, 3.961], [9.046, 2.029, 2.395], [6.895, 9.96, 6.72], [0.496, 8.238, 4.842], [4.196, 6.613, 8.181], [8.452, 2.07, 9.738], [3.09, 0.303, 0.492], [7.886, 4.798, 6.245], [10.305, 6.336, 7.096], [4.41, 6.025, 2.217], [3.791, 9.705, 7.865]], "Y": [[8.056, 6.338, 3.128], [1.918, 7.532, 9.814], [6.45, 0.411, 1.328], [3.693, 2.68, 3.075], [2.742, 3.593, 9.586], [9.309, 4.992, 10.236], [9.781, 2.202, 6.931], [9.412, 8.815, 1.653], [5.802, 2.325, 7.88]]}}, "run_times": ["a learned potential's quench at 7 K/ps in LAMMPS, 4 melts to a run, 4 runs (398 to 401 atoms): 4,222 to 4,800 s each on 4 vCPUs (AMD EPYC).", "a learned potential's quench of 6 small cells in LAMMPS (82 atoms): 258 s on 4 vCPUs (AMD EPYC).", "r²SCAN relaxation, 6 runs (80 to 82 atoms): 28 to 106 s each on 16 vCPUs (AMD EPYC, Intel Xeon).", "r²SCAN single point, 6 runs (80 to 82 atoms): 6 to 19 s each on 16 vCPUs (AMD EPYC, Intel Xeon).", "HSE06 single point, 6 runs (80 to 82 atoms): 12 to 40 s each on 16 vCPUs (AMD EPYC, Intel Xeon)."]}